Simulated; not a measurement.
{"formula": "Ra2PCl", "space_group": "R-3m", "property": "orbital make-up of the electronic states", "method": {"name": "r²SCAN+rVV10, with Löwdin's projections of the states", "program": "our DFT code", "known_error": "In our tests on 61 crystals, our DFT code and VASP agreed within 0.05 eV on a centre and 1 point on a share nine times in ten, but another choice of orbitals often changes a share by 10 to 60% of itself, and typically moves a centre by 0.1 eV, or by 0.3 for an early metal's d and 0.7 for a metal's p."}, "notes": ["Our DFT code projects the states on free atoms' orbitals, made orthogonal by Löwdin's method, and our own script averages over energy, so counts and shares are approximate.", "A shell's centre is the mean energy of the middle 80% of its filled states, over all its element's atoms, and its marks are the means around their 10% and 90% points. Its count includes its share of the bonds, so a formally empty shell has one too.", "Energies are from the valence-band top, and states are counted down to −17 eV. A shell may have gaps between its marks, so its centre is a mean and needn't be a level. Weight in a distant band can pull a mark far out, and the centre too.", "The shares of the highest filled and the lowest empty state are means over any states that are degenerate with them. Those within 0.3 eV can differ, since a flatter band nearby can outweigh that state.", "The rest of the states lies in shells that aren't named, such as most elements' outer s, or in no orbital, as between the atoms. Most metals' empty p shells aren't projected on, so their neighbours' counts and shares take in part of that weight.", "The empty d shell of Ra is projected on for the shares, and not for the counts.", "The d shell of Ra is wide enough to take in part of the neighbours' states, so its weight in the filled states can be too high.", "The values leave out spin–orbit coupling.", "The remaining notes are on the crystal's structure and ground state.", "Nearly all the compounds of Ra from which the hull is built are copies of like elements' compounds, so a missing competing phase is likelier than usual.", "The gap in r²SCAN+rVV10 is typically 20 to 30% too narrow, by our tests.", "With spin–orbit coupling a gap in r²SCAN+rVV10 is usually too narrow, so it needn't be nearer the real one than the gap without."], "values": {"filled_shells": {"P 3p": {"electrons_per_atom": 5.0, "centre_eV": -0.34, "lower_mark_eV": -1.4, "upper_mark_eV": 0.0}, "Cl 3p": {"electrons_per_atom": 5.8, "centre_eV": -4.56, "lower_mark_eV": -4.7, "upper_mark_eV": -4.5}}, "shares_within_0.3_eV_of_the_valence_band_top_percent": {"P 3p": 70, "Ra 6d": 23, "Cl 3p": 1, "the rest": 6}, "shares_within_0.3_eV_of_the_conduction_band_bottom_percent": {"Ra 6d": 95, "P 3p": 1, "Cl 3p": 1, "the rest": 3}, "shares_of_the_highest_filled_state_percent": {"P 3p": 76, "Ra 6d": 18, "Cl 3p": 1, "the rest": 5}, "shares_of_the_lowest_empty_state_percent": {"Ra 6d": 98, "the rest": 2}}, "structure": {"cell": {"a": 4.79, "c": 22.999}, "sites": [["Ra", "6c", 0, 0, 0.2578], ["P", "3a", 0, 0, 0], ["Cl", "3b", 0, 0, 0.5]], "relaxed_in": "r²SCAN+rVV10", "starting_structure": "a guess, made by putting other elements into another crystal's structure, with its cell estimated from like compounds, by learned potentials and a fit to DFT's volumes"}, "ground_state": {"method": "r²SCAN+rVV10", "program": "our DFT code", "energy_above_hull_meV_per_atom": 0, "magnetic_order": "none"}, "run_times": {"this_property": ["Our DFT code, r²SCAN+rVV10 single point with density of states, 2 runs (4 atoms, 6×6×6 k-mesh, 14×14×14 k-mesh for the density of states): 15 to 20 s each on 16 vCPUs (Intel Xeon).", "Of these, the runs added for the analysis of the shells (methods run: r²SCAN+rVV10) used 5.3 vCPU-minutes.", "Of these, the runs added for the analysis of the band edges (methods run: r²SCAN+rVV10) used 4.0 vCPU-minutes.", "A calculation may also rest on runs that weren't added for it."]}}